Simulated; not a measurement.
{"formula": "Sr2RhZrO6", "space_group": "P-1", "property": "Bader charges", "method": {"name": "r²SCAN, with Bader's analysis of the density", "program": "our DFT code", "known_error": "In our tests on over 100 crystals, our DFT code's and VASP's mean charges of an element differed by 0.01 e in the median, and by about 0.3 e at most, in perchlorates, where our DFT code's match a calculation with all the electrons."}, "notes": ["A Bader charge is not an oxidation state: in a salt it's usually smaller, and in an alloy it also counts how the atoms share the space.", "Our own script averages the atoms' charges, and gives any maximum of the density on a bond between two like atoms of a non-metal or metalloid to those atoms.", "Electrons between the atoms, as in an electride, count as an atom's unless the density has a maximum there.", "The remaining notes are on the crystal's structure and ground state.", "The crystal's structure is within 0.1 Å of space group C2/m.", "Without a U, r²SCAN can turn an insulating oxide or halide with moments into a metal.", "r²SCAN can give a metal moments that are too large, or that the real one lacks, and can choose the wrong order."], "caution": "The crystal's structure or ground state is in some doubt; see the notes after the results.", "structure": {"cell": {"a": 5.666, "b": 5.664, "c": 5.673, "alpha": 60.14, "beta": 60.51, "gamma": 59.95}, "sites": [["Sr", "2i", 0.2526, 0.2508, 0.2449], ["Rh", "1a", 0, 0, 0], ["Zr", "1h", 0.5, 0.5, 0.5], ["O", "2i", 0.1886, 0.7594, 0.3001], ["O", "2i", 0.2754, 0.7236, 0.7868], ["O", "2i", 0.2726, 0.2174, 0.7826]], "relaxed_in": "r²SCAN", "starting_structure": "a guess, made by putting other elements into another crystal's structure, and relaxing or resizing it with learned potentials"}, "values": {"mean_charges_e": {"Sr": 1.63, "Rh": 1.66, "Zr": 2.59, "O": -1.25}, "mean_basin_volumes_Å3": {"Sr": 16.1, "Rh": 10.5, "Zr": 9.7, "O": 12.8}}, "ground_state": {"method": "r²SCAN", "program": "our DFT code", "energy_above_hull_meV_per_atom": 0, "magnetic_order": "ferromagnetic"}, "notes_on_the_results": {"notes": ["The remaining notes are on the crystal's structure and ground state.", "The ground state leaves out spin–orbit coupling, which is strong on Rh, and can change or remove the moments, and with them the order and any gap."]}, "run_times": {"this_property": ["Our DFT code, r²SCAN single point with Bader charges (10 atoms, 960 k-points, spin-polarised): 84 s on 16 vCPUs (AMD EPYC)."]}}